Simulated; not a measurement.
{"formula": "Ca2AcRuO6", "space_group": "Pc", "property": "effective masses", "method": {"name": "r²SCAN without spin–orbit coupling or phonons, as the bare bands' conductivity masses, averaged over each edge's carriers at 300 K", "program": "The DFT code and BoltzTraP2 26.3.1"}, "notes": ["A carrier's mass is the harmonic mean over directions.", "The distance to the next band is the least at one k-point, among the states within 0.1 eV of the edge.", "Spin–orbit coupling on its heavy atoms can change the masses markedly.", "The moments are held in their order, which a real crystal may have lost at 300 K. Another order, even of nearly the same energy, can halve or double a heavy mass.", "The remaining notes are on the crystal's structure and ground state.", "The magnetic orders were compared without spin–orbit coupling, which is strong on Ru, and can change which is lowest.", "r²SCAN can choose the wrong magnetic order, or give one to a crystal that really has none."], "caution": "Some of these results are doubtful; see the notes after them.", "values": {"electron_mass_mₑ": 12, "electron_masses_by_direction_mₑ": {"along b": 9.6, "at 5° from a": 11, "at 5° from the normal to the ab plane": 20}, "electron_density_of_states_mass_mₑ": 11, "effective_density_of_conduction_states_at_300_K_per_cm3": 9.5e+20, "distance_to_the_next_conduction_band_of_its_spin_eV": 0.0, "hole_mass_mₑ": 17, "hole_masses_by_direction_mₑ": {"at 6° from the normal to the ab plane": 14, "along b": 15, "at 6° from a": 29}, "hole_density_of_states_mass_mₑ": 15, "effective_density_of_valence_states_at_300_K_per_cm3": 1.5e+21, "distance_to_the_next_valence_band_of_its_spin_eV": 0.0}, "structure": {"cell": {"a": 5.692, "b": 5.867, "c": 9.891, "beta": 124.69}, "sites": [["Ca", "2a", 0, 0.192, 0], ["Ca", "2a", 0.2665, 0.2499, 0.7494], ["Ac", "2a", 0.525, 0.2943, 0.4972], ["Ru", "2a", 0.7643, 0.248, 0.2464], ["O", "2a", 0.0815, 0.2071, 0.4773], ["O", "2a", 0.428, 0.28, 0.0194], ["O", "2a", 0.5398, 0.055, 0.2931], ["O", "2a", 0.6487, 0.4718, 0.8057], ["O", "2a", 0.8997, 0.0196, 0.6914], ["O", "2a", 0.9948, 0.4308, 0.1967]], "relaxed_in": "r²SCAN", "starting_structure": "a guess, made by putting other elements into another crystal's structure, and relaxing or resizing it with learned potentials"}, "ground_state": {"method": "r²SCAN", "program": "dft", "energy_above_hull_meV_per_atom": 0, "magnetic_order": "antiferromagnetic"}, "notes_on_the_results": {"notes": ["The gap of these bands, 1.57 eV, is well under HSE06's, 2.86, so their edges may be other states than the real ones, or have other shapes.", "The magnetic cell is twice as large as the crystal's primitive cell. That folds the bands, so the next band can be the same one, brought from another wavevector.", "The remaining notes are on the crystal's structure and ground state.", "Without a U, the gap in r²SCAN of a compound with moments on an open d shell can be several times too narrow."], "on_the_method": {"known_error": "We have no test on magnets or on bands as narrow as its electrons' and holes', whose masses depend strongly on the functional, and whose real carriers often hop as small polarons."}}, "run_times": {"this_property": ["r²SCAN single point with band energies, 8 runs (40 atoms, 75 k-points, spin-polarised): from 52 s (bands at 2 k-points) to 16 min (bands at 160 k-points) on 16 vCPUs, summing to 63 min.", "BoltzTraP2, band interpolation and Boltzmann transport (40 atoms, 24 bands, 292 irreducible k-points): 9 s on 4 vCPUs (AMD EPYC).", "Together these used 17 vCPU-hours."]}}